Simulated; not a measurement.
{"reaction": "Zr(N(CH3)2)4 + Si2H6 → Zr(N(CH3)2)3(SiH3) + SiH3N(CH3)2", "what": "Silylation in the gas: N(CH3)2 on Zr changes places with SiH3 on the Si of Si2H6.", "about": "One reaction of two uncharged molecules in the gas. The first is a precursor for atomic layer or chemical vapour deposition, a fragment of one or the product of its earlier exchanges, and the other a co-reactant, etchant, by-product or radical that it may meet. Such reactions run where doses overlap, and are only analogues of those on a surface. The reaction was listed by rule, so the same pair may react faster in another way, and its molecules may never have been made. Each is taken as a monomer, though some, such as BH3 and many of Al's, dimerise. Formulas show which atoms are joined, and no multiple bonds.", "method": {"program": "PySCF 2.15.1, in Gaussian basis sets with density fitting. Elements beyond Kr have scalar-relativistic core potentials, and lighter ones no relativity.", "search": "The learned potential OrbMol-v2 searched each molecule's shapes, conformers and spins. It sought the path from random guesses with the bonds half made, and by drawing the free molecules together, and followed each saddle down on both sides. Isomers of one complex are taken to interconvert freely.", "structures": "The lowest few forms of each molecule and the lowest path's saddles were relaxed in ωB97X-D3(BJ), in def2-TZVP with def2-SVP on C and H. So were that path's intermediates, and the reactants' complex and the deepest one where the potential binds them by over 34 kJ/mol, in one whole spin. That functional also gave the harmonic vibrations (by finite differences), the dipoles, the Mayer bond orders and the Hirshfeld charges, whose free atoms are spherical, spin-restricted Hartree–Fock ones.", "energies": "Single points on those structures in def2-TZVPD, with no counterpoise correction. ωB97M-V is the main method, and each molecule has the spin that is lowest in it. Open shells are unrestricted, and so is a singlet saddle, pair's complex or molecule with a partly filled d shell, where ωB97X-D3(BJ) finds that lower. Those states were tested for stability only in that functional, from which the others start. The d⁰ molecules of Cr, Ru and Os were tested too, unless a doubt says otherwise, but are taken as open shells only where all four functionals prefer that by 8 kJ/mol or more, since exact exchange favours it. Other singlet molecules are restricted and untested. r²SCAN has no exact exchange, and usually puts barriers too low. Spin–orbit coupling is left out, but for the levels of free O, OH and halogen atoms, which are from separate first-order PBE0 runs in our DFT code.", "thermal_terms": "Ideal gases at 1 bar, of rigid rotors with unscaled harmonic vibrations, each in one conformer. The entropy of modes under about 100 cm⁻¹ is damped by Grimme's formula. All the methods share these terms.", "rates": "Transition-state theory from the free reactants over each saddle, with Eckart's tunnelling. That is in series with their meeting, as hard spheres 5 Å across, and with the products' parting, by detailed balance with such a meeting (or for a single product, with its falling apart at kT/h). They're forward rates, in the limit of high pressure, with any complex in a steady state. An error of 10 kJ/mol changes one eightfold at 300 °C. The shared entropies' error can be tenfold too, and isn't in the spread."}, "known_errors": ["Against measurements on small molecules, ωB97M-V missed three of our five marks. Its reaction enthalpies are off by 7 kJ/mol on average (8%) in 27 cases with no transition metal, which passed, and by 20 (24%) in 14 with one, which missed. Its 16 rates of abstraction are off threefold on average, which passed. Its 12 other rates are off twentyfold, and their changes between like cases by 106%, which missed. The worst are its only two of transition metals: Ti(NMe2)4 with NH3 is ten million times too slow, for no known reason, and Fe(CO)4 with H2, which changes spin, 20,000 times too fast. Its 20 activation energies are off by 7 kJ/mol (42%), which missed. In that order CCSD(T), which lacks that Ti case, is off by 6%, 16%, elevenfold, eightfold and 21%. Four more cases have no calculated rate. Nearly all the rates are of silanes and germanes, and none is of Mo, W, Ru, Rh or Ir, nor of an exchange between centres, a silylation, an addition to an oxo or a transfer of O.", "In 47 random cases with a rate, most of them small, a separate search from other random starts gave one over ten times higher in 1 (2%), by 300,000 times, and over ten times lower in 2.", "DFT refines only the potential's lowest saddle for a stage, unless that fails. "], "molecules": {"Zr(N(CH3)2)4": {"spin": "singlet", "reacting_bonds": ["Zr–N 2.05 Å, order 0.90"], "charges_e": ["Zr +0.67"], "dipole_D": 0.02, "symmetry_number": 2}, "Si2H6": {"spin": "singlet", "reacting_bonds": ["Si–Si 2.33 Å, order 0.95"], "charges_e": ["Si +0.20"], "dipole_D": 0.0, "symmetry_number": 6}, "Zr(N(CH3)2)3(SiH3)": {"spin": "singlet", "reacting_bonds": ["Zr–Si 2.74 Å, order 0.88"], "charges_e": ["Zr +0.56"], "dipole_D": 4.05, "symmetry_number": 3}, "SiH3N(CH3)2": {"spin": "singlet", "reacting_bonds": ["Si–N 1.72 Å, order 1.11"], "charges_e": ["Si +0.34"], "dipole_D": 1.06, "symmetry_number": 1}}, "reaction_enthalpy_at_298_K_kJ_mol": {"ωB97M-V": 28.0, "PW6B95-D3(BJ)": 28.5, "PBE0-D3(BJ)": 32.9, "r²SCAN-D4": 35.6, "range": "7.6 kJ/mol, 24% of their mean size", "signs": "agree"}, "of_which_zero_point_kJ_mol": 6.4, "reaction_entropy_at_298_K_J_mol_K": 9.6, "ωB97M-V_reaction_free_energy_at_1_bar_kJ_mol": {"100 °C": 23.9, "200 °C": 22.2, "300 °C": 20.5, "400 °C": 18.7}, "paths": [{"whole_spin": "singlet", "tries": 248, "path": "The lowest found. A lower one may exist.", "stages": [{"imaginary_mode_cm-1": "220i", "enthalpy_over_the_free_reactants_at_298_K_kJ_mol": {"ωB97M-V": 38.6, "PW6B95-D3(BJ)": 22.9, "PBE0-D3(BJ)": 36.0, "r²SCAN-D4": 45.6, "range": "22.7 kJ/mol, 63% of their mean size", "signs": "agree"}, "of_which_zero_point_kJ_mol": 17.4, "entropy_at_298_K_J_mol_K": -224.2, "parting": ["Zr–N 2.32 Å, order 0.35", "Si–Si 2.57 Å, order 0.62"], "forming": ["Zr–Si 2.90 Å, order 0.42", "Si–N 1.86 Å, order 0.75"], "other_bonds_between_the_two": ["Zr–Si 2.86 Å, order 0.27", "Zr–H 2.43 Å, order 0.15"], "charge_on_the_first_reactants_atoms_e": 0.15, "structure_Å": "Zr 0.00 0.00 0.00; C 1.33 0.86 2.68; H 0.52 0.20 3.03; H 2.29 0.45 3.07; H 1.17 1.85 3.15; N 1.33 0.95 1.23; C 2.36 1.83 0.74; H 3.38 1.47 1.00; H 2.26 2.86 1.15; H 2.32 1.91 -0.36; C -0.36 3.09 -1.00; H 0.69 3.42 -0.99; H -0.92 3.79 -1.65; H -0.75 3.17 0.02; N -0.45 1.71 -1.50; C 0.22 1.61 -2.80; H 0.07 0.60 -3.22; H -0.19 2.35 -3.52; H 1.30 1.79 -2.69; C 2.38 -0.82 -1.86; H 3.08 -1.66 -1.69; H 2.81 0.06 -1.36; H 2.39 -0.62 -2.95; N 1.06 -1.12 -1.37; C 0.51 -2.31 -1.99; H -0.47 -2.56 -1.55; H 1.18 -3.18 -1.87; H 0.35 -2.17 -3.08; C -0.04 -2.23 1.66; H 0.96 -1.76 1.56; H -0.26 -2.30 2.74; H 0.08 -3.26 1.26; N -1.04 -1.48 0.92; C -2.33 -2.14 0.90; H -3.03 -1.58 0.26; H -2.78 -2.21 1.91; H -2.24 -3.17 0.50; Si -2.38 1.34 0.99; H -2.94 2.73 0.86; H -1.47 1.43 2.18; H -3.53 0.48 1.36; Si -2.18 1.01 -1.56; H -1.80 -0.45 -1.57; H -2.35 1.37 -3.02; H -3.63 1.13 -1.18"}], "lowest_complexes_found": [{"what": "the products' complex", "enthalpy_over_the_free_reactants_at_298_K_kJ_mol": {"ωB97M-V": -13.8, "PW6B95-D3(BJ)": -15.0, "PBE0-D3(BJ)": -5.7, "r²SCAN-D4": 4.1, "range": "19.1 kJ/mol, 198% of their mean size", "signs": "differ"}, "entropy_at_298_K_J_mol_K": -193.5, "parting": ["Zr–N 2.53 Å, order 0.21", "Si–Si 3.99 Å, order 0.00"], "forming": ["Zr–Si 2.73 Å, order 0.91", "Si–N 1.77 Å, order 0.88"], "charge_on_the_first_reactants_atoms_e": 0.15}]}], "rates": {"°C": [100, 200, 300, 400], "log10_rate_constant_cm3_per_molecule_and_s": {"ωB97M-V": [-23.3, -21.9, -20.8, -20.0], "PW6B95-D3(BJ)": [-21.2, -20.1, -19.4, -18.8], "PBE0-D3(BJ)": [-23.0, -21.6, -20.6, -19.8], "r²SCAN-D4": [-24.3, -22.6, -21.5, -20.6], "range": [3.1, 2.5, 2.1, 1.8]}, "ωB97M-V_log10_chance_per_collision": [-13.8, -12.4, -11.4, -10.7], "ωB97M-V_limited_at_300_°C_by": "a saddle", "ωB97M-V_tunnelling_factor_at_the_highest_saddle": [1.0, 1.0, 1.0, 1.0]}, "run_times": ["search over shapes, conformers and spins, with the learned potential OrbMol-v2, 2 runs (32 to 37 atoms): 170 to 177 s each on 16 vCPUs (AMD EPYC).", "ωB97X-D3(BJ) relaxations and vibrations, and single points in four functionals, in PySCF, 2 runs (32 to 37 atoms): 3,663 to 5,723 s each on 16 vCPUs (AMD EPYC).", "search over shapes, conformers and spins, with the learned potential OrbMol-v2, 2 runs (8 to 13 atoms): 16 to 20 s each on 4 vCPUs (AMD EPYC, Intel Xeon).", "ωB97X-D3(BJ) relaxations and vibrations, and single points in four functionals, in PySCF, 2 runs (8 to 13 atoms): 60 to 245 s each on 4 vCPUs (AMD EPYC).", "search for a reaction's path, with the learned potential OrbMol-v2 (45 atoms): 7,605 s on 16 vCPUs (AMD EPYC).", "ωB97X-D3(BJ) saddle search and vibrations, and single points in four functionals, in PySCF (45 atoms): 10,857 s on 32 vCPUs (AMD EPYC).", "ωB97X-D3(BJ) relaxation of a complex, its vibrations, and single points in four functionals, in PySCF (45 atoms): 9,138 s on 32 vCPUs (AMD EPYC).", "search for a reaction's path, with the learned potential OrbMol-v2 (45 atoms): 5,497 s on 32 vCPUs (AMD EPYC)."]}